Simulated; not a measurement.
{"series": "On CuCl(110), one Cu atom takes one PMe₃ after another", "what_changes": "their number", "about": "These values are gathered from the members' own records, and the series may have further members that aren't given here. A pair of members is compared in the methods that have both. The methods disagree on it if two put it in opposite orders, each by more than any stated margin, and it's otherwise too close to tell if one is within that margin. Signs are counted likewise. A percentage is null where the mean size is within the margin. Agreement between methods doesn't show that they're right.", "quantities": [{"quantity": "the energy to take up the last ligand, in eV"}, {"quantity": "the energy for the atom to leave with its ligands, in eV"}, {"quantity": "the energy of the whole removal from this site, in eV"}, {"quantity": "the energy of the whole removal from the bulk crystal, in eV", "methods_and_checks": ["A model of a step in thermal atomic layer etching. Materials and reagents are varied systematically, so this pair needn't be a known or workable etch. Each value is the energy of its equation's right side less the left, so a large positive one is a very unfavourable step. What isn't in square brackets is a gas. Each gas is the one written molecule, though some would condense or form dimers, as those of Al and Ga do strongly. Plane-wave PAW DFT, with no zero-point terms. Learned potentials proposed the structures, r²SCAN+rVV10 converged them, and any other method is a single point on those. RPBE has no dispersion term, so can put a state that dispersion binds, as it does a large adsorbed molecule, far too high. This sort of step hasn't been checked against measurements on surfaces. With two or more ligands on the atom, one search alone can miss a far lower form. "], "agreement": {"margin": 0.03, "all methods but RPBE": {"on_each_pair's_order": {"agree": 1, "disagree": 0}}, "all methods": {"on_each_pair's_order": {"agree": 1, "disagree": 0}}, "HSE06-D3(BJ) against r²SCAN+rVV10": {"on_each_pair's_order": {"agree": 1, "disagree": 0}, "mean_difference": 0.28, "mean_absolute_difference_as_percent_of_the_mean_size": 58.9}, "rev-vdW-DF2 against r²SCAN+rVV10": {"on_each_pair's_order": {"agree": 1, "disagree": 0}, "mean_difference": -0.07, "mean_absolute_difference_as_percent_of_the_mean_size": 21.1}, "ωB97M-V against r²SCAN+rVV10": {"on_each_pair's_order": {"agree": 1, "disagree": 0}, "mean_difference": 0.215, "mean_absolute_difference_as_percent_of_the_mean_size": 45.3}, "RPBE against r²SCAN+rVV10": {"on_each_pair's_order": {"agree": 1, "disagree": 0}, "mean_difference": -0.515, "mean_absolute_difference_as_percent_of_the_mean_size": 108.4}}}]}